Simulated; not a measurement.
{"title": "H dissolved in ordered TiAlN₂, between its sites and at its vacancies", "series": ["H in conducting nitrides, at vacancies", "H in conducting nitrides, between the sites", "Light impurities in ordered TiAlN₂, at Al vacancies", "Light impurities in ordered TiAlN₂, at N vacancies", "Light impurities in ordered TiAlN₂, at Ti vacancies", "Light impurities in ordered TiAlN₂, between the sites"], "method": "Plane-wave PAW DFT in VASP 6.6.1, in a neutral periodic cell of the ideal crystal, of fixed size, with no spin–orbit coupling. The supercells have no spin, though PBEsol tested the guest's main structures for a moment. The learned potentials PET-OMat-S 1.0 and PET-MAD-S 1.6 proposed structures and shaped the optimiser's steps, and give none of the values. r²SCAN relaxed them with quicker settings: a coarse 2×2×2 k-mesh, a smearing of 0.2 eV, a cutoff of 400 eV, and softer PAW datasets, some with fewer semicore shells. Those also gave the guest's force constants, by central differences with the host held still. Its final energies are single points at 500 eV, with the recommended or harder datasets, on a 5×5×5 mesh in the coarse mesh's density (Harris's energy), extrapolated from a smearing of 0.1 eV to none. For those each structure was given any symmetry that it had within 0.1 Å, and stretched to those datasets' lattice, which was relaxed at 800 eV. r²SCAN+rVV10, PBEsol and RPBE gave single points at those structures on the coarse mesh, stretched to each one's own lattice (for r²SCAN+rVV10 only to first order, by the pressure), and take r²SCAN's correction for the mesh and its force constants. Each relaxed its own gases and elements.", "search": "Each potential relaxed the guest from starts all over the crystal and within 2.8 Å of each vacancy, and shook the lowest forms. Forms with a neighbour of another element in the vacancy, and the guest at that neighbour's site, were also sought. r²SCAN screened the unlike low ones by single points, and relaxed the likeliest. A lower form can be missed, and the guest meets no other defect or guest. Twenty random cases were searched again, harder and from another seed but with the same potentials. They gave no lower interstitial, and one trap that was 0.04 eV lower. ", "definitions": "A solution energy is that of putting one guest atom in the crystal, in the lowest form found, and is positive where that costs energy. It's static unless it has the zero-point energies, of the guest and the gas alone. At a vacancy the guest may take the empty site or lie beside it, and the removed atom joins its own pure element (face-centred cubic Al; N₂ gas; hexagonal close-packed Ti), so those energies are lower in a crystal that is poor in that element, and the sites are not for one equilibrium. A binding energy is that gained when an interstitial guest meets a vacancy that is already there. A solubility is the guests per host atom in equilibrium with 1 bar of each named gas, for an ideal gas and guests that don't meet. Above about −2 it only says how far the guest's activity must fall for the solution to be dilute, and any compound that the guest forms with the host would cap it. Values at a temperature count the guest's own harmonic vibrations and its equivalent places, but not the host's vibrations, expansion, melting or changes of phase, which can be worth a decade or two. A relaxation volume is the defect's swelling of the crystal at a fixed shape: the rise in the cell's pressure times its volume, over the bulk modulus for an even scaling of the perfect crystal. A free crystal's can differ much where the crystal is anisotropic or its atoms shift under pressure, and a small one even in sign. The strain energy is roughly what the even swelling would release, and hasn't been taken off.", "known_errors": "We found no sound measurement for this sort of guest and host, so these values are unchecked. In tests, a still finer mesh moved solution and binding energies by up to 0.07 eV (6%) in eight cases, harder datasets at 600 eV by up to 0.04 eV (1%) in six, and a self-consistent density moved five solution energies by up to 0.03 eV (1%). Seventeen metals' vacancies were within 3% of a second program's. The fine mesh's own correction can be 0.6 eV (20 to 60%), so the other methods, which borrow it, aren't wholly independent. The cell's size wasn't tested. Relaxation volumes come from the coarse mesh, and were up to 12% off for five interstitials, and probably about 20% for copper's vacancy, though one doubtful test gave 50%.", "host": {"name": "ordered TiAlN₂", "structure": "rock salt with its two metals in the γ-LiFeO₂ order, as a model of the random alloy", "space_group": "I4_1/amd (141)", "r²SCAN lattice constants, Å": [4.155, 4.155, 8.318], "r²SCAN bulk modulus, under a uniform stretch with no relaxation, GPa": 278, "supercell": "128 sites, about 12 Å or more from their images", "formation energy, eV per atom": {"r²SCAN": -1.56, "r²SCAN+rVV10": -1.63, "PBEsol": -1.52, "RPBE": -1.14}, "r²SCAN mean Bader charges, e": {"Ti": 1.82, "Al": 2.46, "N": -2.14}}, "forms": {"as an interstitial": {"solution energy, eV": {"from H₂ gas": {"static": {"r²SCAN": 2.55, "r²SCAN+rVV10": 2.53, "PBEsol": 2.31, "RPBE": 2.51}, "with zero-point energies": {"r²SCAN": 2.7, "r²SCAN+rVV10": 2.67, "PBEsol": 2.46, "RPBE": 2.66}}}, "agreement": "r²SCAN, r²SCAN+rVV10, PBEsol and RPBE put the static solution energy from H₂ gas from 2.31 to 2.55 eV, a spread of 9% of r²SCAN's value.", "log₁₀ of the solubility in this form": {"under H₂": {"100 °C": {"r²SCAN": -39.2, "r²SCAN+rVV10": -38.9, "PBEsol": -35.9, "RPBE": -38.5}, "400 °C": {"r²SCAN": -23.3, "r²SCAN+rVV10": -23.1, "PBEsol": -21.4, "RPBE": -22.8}, "800 °C": {"r²SCAN": -15.9, "r²SCAN+rVV10": -15.8, "PBEsol": -14.6, "RPBE": -15.5}}}, "r²SCAN's lowest form": {"form": "The guest lies 1.7 Å from the nearest site, which is one of Ti.", "guest's nearest atoms' distances, Å": {"Ti": [1.65, 1.65], "N": [1.9, 1.9, 1.92, 1.92], "Al": [1.96, 1.96]}, "guest's Bader charge, e": -0.34, "guest's Bader volume, Å³": 2.9, "quanta of the guest's vibrations, meV": [148, 181, 230], "relaxation volume, Å³": 3.2, "strain energy of the fixed cell, eV": 0.01, "atoms around the guest (x y z from it, Å)": "Ti -0.84 -1.00 -1.02; Ti -0.84 1.00 1.02; N -0.93 1.12 -1.22; N -0.93 -1.12 1.22; N 1.27 -1.08 -0.95; N 1.27 1.08 0.95; Al 1.27 1.08 -1.05; Al 1.27 -1.08 1.05; N -2.93 -1.04 -0.94; N -2.93 1.04 0.94; Al -2.94 1.05 -1.05; Al -2.94 -1.05 1.05; Ti -0.86 3.12 -1.07; Ti -0.86 -3.12 1.07; N 1.23 1.04 -3.01; N -0.85 -3.11 -1.13; N -0.85 3.11 1.13; N 1.23 -1.04 3.01; Al -0.86 -1.05 3.14; Al -0.86 1.05 -3.14; N -0.85 1.03 3.22; N -0.85 -1.03 -3.22"}, "other low forms": [{"static energy over that form, eV": {"r²SCAN": 0.1, "r²SCAN+rVV10": 0.12, "PBEsol": 0.04, "RPBE": 0.0}, "in r²SCAN": {"form": "The guest lies 0.9 Å from the nearest site, which is one of N.", "guest's nearest atoms' distances, Å": {"N": [1.04]}, "guest's Bader charge, e": 0.18, "guest's Bader volume, Å³": 2.0, "quanta of the guest's vibrations, meV": [136, 156, 347], "relaxation volume, Å³": 4.2, "strain energy of the fixed cell, eV": 0.01, "atoms around the guest (x y z from it, Å)": "N 0.48 -0.68 -0.63; Al 0.49 1.76 -0.49; Ti 0.46 -0.59 1.75; Ti -1.76 -0.58 -0.49; N 0.45 1.52 1.48; N -1.61 1.52 -0.37; N -1.63 -0.56 1.72; Al 0.44 -0.54 -2.58; Ti 2.58 -0.56 -0.46; Al -1.63 1.51 1.61; Al 0.43 -2.68 -0.46; N 0.44 1.53 -2.42; N 2.50 1.54 -0.36; N 0.44 -2.64 1.52; N 2.52 -0.56 1.73; N -1.66 -2.64 -0.36; N -1.64 -0.55 -2.65; Al 2.52 1.53 1.61; Ti -1.64 1.53 -2.54; Al -1.65 -2.63 1.62"}}, {"static energy over that form, eV": {"r²SCAN": 0.21, "r²SCAN+rVV10": 0.23, "PBEsol": 0.12, "RPBE": 0.1}, "in r²SCAN": {"form": "The guest lies 1.0 Å from the nearest site, which is one of N.", "guest's nearest atoms' distances, Å": {"N": [1.05]}, "guest's Bader charge, e": 0.24, "guest's Bader volume, Å³": 1.8, "quanta of the guest's vibrations, meV": [143, 153, 342], "relaxation volume, Å³": 3.9, "strain energy of the fixed cell, eV": 0.01, "atoms around the guest (x y z from it, Å)": "N -0.61 -0.68 0.51; Al -0.66 -0.71 -1.59; Ti 1.61 -0.66 0.66; Al -0.65 1.65 0.65; N -0.60 1.43 -1.33; N 1.48 1.45 0.72; N 1.47 -0.64 -1.57; Ti 1.47 1.44 -1.46; Ti -0.59 -0.62 2.71; Ti -2.72 -0.62 0.60; Al -0.58 -2.75 0.60; N -0.60 1.46 2.58; N -0.59 -2.71 -1.38; N -2.67 1.47 0.72; N -2.67 -0.64 -1.59; N 1.50 -2.71 0.71; N 1.49 -0.63 2.80; Ti -2.66 1.45 -1.48; Al 1.49 1.46 2.69; Ti 1.50 -2.70 -1.48"}}]}, "at the Al vacancy": {"lone vacancy's formation energy, eV": {"r²SCAN": 0.95, "r²SCAN+rVV10": 1.09, "PBEsol": 1.53, "RPBE": 0.77}, "solution energy, with the making of the vacancy, eV": {"from H₂ gas": {"static": {"r²SCAN": 1.35, "r²SCAN+rVV10": 1.44, "PBEsol": 1.61, "RPBE": 1.22}, "with zero-point energies": {"r²SCAN": 1.52, "r²SCAN+rVV10": 1.61, "PBEsol": 1.78, "RPBE": 1.39}}}, "binding energy, eV": {"static": {"r²SCAN": 2.15, "r²SCAN+rVV10": 2.17, "PBEsol": 2.22, "RPBE": 2.06}, "with zero-point energies": {"r²SCAN": 2.13, "r²SCAN+rVV10": 2.15, "PBEsol": 2.2, "RPBE": 2.04}}, "agreement": "r²SCAN, r²SCAN+rVV10, PBEsol and RPBE put the static binding energy from 2.06 to 2.22 eV, a spread of 7% of r²SCAN's value.", "log₁₀ of the vacancies per host atom that would trap half of the guests": {"100 °C": {"r²SCAN": -29.0, "r²SCAN+rVV10": -29.4, "PBEsol": -30.0, "RPBE": -27.6}, "400 °C": {"r²SCAN": -16.2, "r²SCAN+rVV10": -16.4, "PBEsol": -16.6, "RPBE": -15.3}, "800 °C": {"r²SCAN": -10.2, "r²SCAN+rVV10": -10.4, "PBEsol": -10.4, "RPBE": -9.6}}, "the lone vacancy, in r²SCAN": "Its lowest form found isn't the plain one. Site with no atom of its own within 0.7 Å: Ti (2.9 Å from the emptied site). An atom of Ti (0.0 Å from the emptied site) stands on a site of Al.", "in r²SCAN": {"form": "The guest lies 1.0 Å from the nearest site, which is one of Ti. Site with no atom of its own within 0.7 Å: Ti (1.0 Å from the guest). An atom of Ti (3.1 Å from the guest) stands on a site of Al.", "guest's nearest atoms' distances, Å": {"N": [1.03]}, "guest's Bader charge, e": 0.49, "guest's Bader volume, Å³": 2.2, "quanta of the guest's vibrations, meV": [103, 104, 399], "relaxation volume, Å³": 0.5, "strain energy of the fixed cell, eV": 0.0, "atoms around the guest (x y z from it, Å)": "N 0.01 1.03 0.08; Al 0.01 1.04 2.08; Al -2.08 1.03 -0.03; Al 2.09 1.03 -0.01; N 2.14 -0.98 -0.02; N -2.15 -0.98 -0.08; Ti 0.04 1.03 -2.18; N 0.00 -0.98 2.24; N -0.06 -0.99 -2.28; Al -2.03 -0.98 -2.05; N -2.07 1.08 1.96; Ti -2.03 -0.99 2.05; N 2.08 1.09 1.97; N -2.08 1.09 -2.01; Ti 2.07 -0.99 2.07; Ti 2.06 -0.99 -2.09; N 2.08 1.16 -1.99; N 0.01 -3.15 0.04; Ti 0.00 3.20 -0.01"}}, "at the N vacancy": {"lone vacancy's formation energy, eV": {"r²SCAN": 4.16, "r²SCAN+rVV10": 4.33, "PBEsol": 3.82, "RPBE": 3.12}, "solution energy, with the making of the vacancy, eV": {"from H₂ gas": {"static": {"r²SCAN": 4.18, "r²SCAN+rVV10": 4.32, "PBEsol": 3.67, "RPBE": 3.27}, "with zero-point energies": {"r²SCAN": 4.21, "r²SCAN+rVV10": 4.34, "PBEsol": 3.7, "RPBE": 3.3}}}, "binding energy, eV": {"static": {"r²SCAN": 2.53, "r²SCAN+rVV10": 2.54, "PBEsol": 2.45, "RPBE": 2.35}, "with zero-point energies": {"r²SCAN": 2.65, "r²SCAN+rVV10": 2.66, "PBEsol": 2.57, "RPBE": 2.48}}, "agreement": "r²SCAN, r²SCAN+rVV10, PBEsol and RPBE put the static binding energy from 2.35 to 2.54 eV, a spread of 8% of r²SCAN's value.", "log₁₀ of the vacancies per host atom that would trap half of the guests": {"100 °C": {"r²SCAN": -35.8, "r²SCAN+rVV10": -35.9, "PBEsol": -34.7, "RPBE": -33.3}, "400 °C": {"r²SCAN": -19.9, "r²SCAN+rVV10": -20.0, "PBEsol": -19.2, "RPBE": -18.4}, "800 °C": {"r²SCAN": -12.6, "r²SCAN+rVV10": -12.6, "PBEsol": -12.1, "RPBE": -11.5}}, "in r²SCAN": {"form": "The guest is on a site of N, 0.06 Å from its centre.", "guest's nearest atoms' distances, Å": {"Ti": [2.09, 2.09, 2.13], "Al": [2.15, 2.23, 2.23]}, "guest's Bader charge, e": -0.91, "guest's Bader volume, Å³": 7.6, "quanta of the guest's vibrations, meV": [82, 93, 148], "relaxation volume, Å³": 0.8, "strain energy of the fixed cell, eV": 0.0, "atoms around the guest (x y z from it, Å)": "Ti -2.09 0.00 -0.04; Ti 2.09 0.00 -0.04; Ti 0.00 0.00 -2.13; Al 0.00 0.00 2.15; Al 0.00 2.23 -0.06; Al 0.00 -2.23 -0.06; N 0.00 2.04 1.90; N 0.00 -2.04 1.90; N 0.00 -2.10 -2.02; N 0.00 2.10 -2.02; N 2.06 2.08 -0.14; N -2.06 -2.08 -0.14; N 2.06 -2.08 -0.14; N -2.06 2.08 -0.14; N -2.06 0.00 2.14; N 2.06 0.00 2.14; N 2.07 0.00 -2.22; N -2.07 0.00 -2.22"}}, "at the Ti vacancy": {"lone vacancy's formation energy, eV": {"r²SCAN": 2.19, "r²SCAN+rVV10": 2.36, "PBEsol": 2.95, "RPBE": 2.07}, "solution energy, with the making of the vacancy, eV": {"from H₂ gas": {"static": {"r²SCAN": 2.65, "r²SCAN+rVV10": 2.76, "PBEsol": 3.1, "RPBE": 2.57}, "with zero-point energies": {"r²SCAN": 2.81, "r²SCAN+rVV10": 2.93, "PBEsol": 3.27, "RPBE": 2.74}}}, "binding energy, eV": {"static": {"r²SCAN": 2.1, "r²SCAN+rVV10": 2.12, "PBEsol": 2.16, "RPBE": 2.01}, "with zero-point energies": {"r²SCAN": 2.07, "r²SCAN+rVV10": 2.1, "PBEsol": 2.14, "RPBE": 1.99}}, "agreement": "r²SCAN, r²SCAN+rVV10, PBEsol and RPBE put the static binding energy from 2.01 to 2.16 eV, a spread of 7% of r²SCAN's value.", "log₁₀ of the vacancies per host atom that would trap half of the guests": {"100 °C": {"r²SCAN": -28.0, "r²SCAN+rVV10": -28.3, "PBEsol": -28.8, "RPBE": -26.6}, "400 °C": {"r²SCAN": -15.5, "r²SCAN+rVV10": -15.7, "PBEsol": -15.9, "RPBE": -14.6}, "800 °C": {"r²SCAN": -9.7, "r²SCAN+rVV10": -9.8, "PBEsol": -9.8, "RPBE": -9.0}}, "the lone vacancy, in r²SCAN": "Its lowest form found isn't the plain one. Site with no atom of its own within 0.7 Å: Al (2.9 Å from the emptied site). An atom of Al (0.1 Å from the emptied site) stands on a site of Ti.", "in r²SCAN": {"form": "The guest lies 0.98 Å from the nearest site, which is one of Al. Site with no atom of its own within 0.7 Å: Al (1.0 Å from the guest). An atom of Al (2.3 Å from the guest) stands on a site of Ti.", "guest's nearest atoms' distances, Å": {"N": [1.03]}, "guest's Bader charge, e": 0.48, "guest's Bader volume, Å³": 2.2, "quanta of the guest's vibrations, meV": [102, 105, 400], "relaxation volume, Å³": -2.6, "strain energy of the fixed cell, eV": 0.0, "atoms around the guest (x y z from it, Å)": "N 0.05 0.00 -1.03; Al 2.07 0.00 -1.05; Al -0.01 -2.07 -1.08; Al -0.01 2.07 -1.08; N -0.03 -2.21 0.87; N -0.03 2.21 0.87; N 2.18 0.00 1.00; Ti -2.16 0.00 -1.04; N -2.24 0.00 1.06; Ti 2.00 2.06 1.01; Ti 2.00 -2.06 1.01; Ti -2.06 -2.03 0.97; Ti -2.06 2.03 0.97; N -0.03 0.00 3.09; N 2.05 -2.01 -1.18; N 2.05 2.01 -1.18; N -2.11 2.07 -1.20; N -2.11 -2.07 -1.20; Ti -0.06 0.00 -3.27"}}}, "run_times": ["a perfect crystal, relaxed in r²SCAN in VASP, 4 runs (1 to 8 atoms): 50 to 2,509 s each on 32 vCPUs (AMD EPYC).", "a perfect crystal, relaxed in PBEsol in VASP, 3 runs (1 to 8 atoms): 27 to 818 s each on 32 vCPUs (AMD EPYC).", "a perfect crystal, relaxed in RPBE in VASP, 3 runs (1 to 8 atoms): 27 to 925 s each on 32 vCPUs (AMD EPYC).", "a perfect crystal, relaxed in r²SCAN+rVV10 in VASP, 3 runs (1 to 8 atoms): 52 to 1,733 s each on 32 vCPUs (AMD EPYC).", "a reference gas, relaxed in r²SCAN in VASP, with its vibrations, 2 runs (2 atoms): 197 to 351 s each on 16 vCPUs (AMD EPYC).", "a reference gas, relaxed in PBEsol in VASP, with its vibrations, 2 runs (2 atoms): 131 to 195 s each on 16 vCPUs (AMD EPYC).", "a reference gas, relaxed in RPBE in VASP, with its vibrations, 2 runs (2 atoms): 90 to 185 s each on 16 vCPUs (AMD EPYC).", "a reference gas, relaxed in r²SCAN+rVV10 in VASP, with its vibrations, 2 runs (2 atoms): 550 to 1,448 s each on 16 vCPUs (AMD EPYC).", "single points in r²SCAN and r²SCAN+rVV10 in VASP, with Bader charges by critic2, and r²SCAN's levels on the fine mesh, 16 runs (127 to 129 atoms): 3,148 to 9,146 s each on 32 vCPUs (AMD EPYC, Intel Xeon).", "a PBEsol single point in VASP, on the coarse mesh, 16 runs (127 to 129 atoms): 546 to 1,342 s each on 16 vCPUs (AMD EPYC, Intel Xeon).", "a RPBE single point in VASP, on the coarse mesh, 16 runs (127 to 129 atoms): 612 to 1,706 s each on 16 vCPUs (AMD EPYC, Intel Xeon).", "a search for forms and paths with the learned potential PET-OMat-S 1.0, which only proposes structures (129 atoms): 750 s on 8 vCPUs (Intel Xeon).", "a search for forms and paths with the learned potential PET-MAD-S 1.6, which only proposes structures (129 atoms): 1,658 s on 8 vCPUs (AMD EPYC).", "the choice of the next runs, with any further paths from the learned potential PET-OMat-S 1.0, 9 runs: 2 to 72 s each on 4 vCPUs (AMD EPYC, Intel Xeon).", "a r²SCAN single point in VASP, to screen a proposed structure, 45 runs (127 to 129 atoms): 404 to 1,170 s each on 16 vCPUs (AMD EPYC, Intel Xeon).", "a r²SCAN relaxation in VASP, with the guest's force constants, 9 runs (128 to 129 atoms): 1,244 to 3,551 s each on 32 vCPUs (AMD EPYC, Intel Xeon).", "a r²SCAN search for a saddle in VASP, with the guest's force constants and a descent to its ends, 7 runs (129 atoms): 2,098 to 4,803 s each on 32 vCPUs (AMD EPYC, Intel Xeon).", "PBEsol single points in VASP, with and without spin, 5 runs (128 to 129 atoms): 1,696 to 2,767 s each on 16 vCPUs (AMD EPYC).", "a search for single sites' forms with the learned potential PET-MAD-S 1.6, which only proposes structures, 3 runs (127 atoms): 409 to 637 s each on 4 vCPUs (AMD EPYC, Intel Xeon).", "a search for single sites' forms with the learned potential PET-OMat-S 1.0, which only proposes structures, 6 runs (127 atoms): 45 to 421 s each on 4 vCPUs (AMD EPYC, Intel Xeon).", "a r²SCAN relaxation in VASP, 4 runs (127 atoms): 893 to 1,610 s each on 32 vCPUs (AMD EPYC, Intel Xeon).", "a search for the guest's forms at a vacancy with the learned potential PET-OMat-S 1.0, which only proposes structures, 6 runs (128 atoms): 117 to 341 s each on 8 vCPUs (AMD EPYC, Intel Xeon).", "a search for the guest's forms at a vacancy with the learned potential PET-MAD-S 1.6, which only proposes structures, 3 runs (128 atoms): 178 to 356 s each on 8 vCPUs (AMD EPYC, Intel Xeon)."]}